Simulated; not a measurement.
{"formula": "TiAu9", "space_group": "C2/m", "property": "plasma frequency and Fermi velocity", "method": {"name": "r²SCAN", "program": "The DFT code and BoltzTraP2 26.3.1", "known_error": "In our tests on 28 metals, its plasma frequencies missed the measured ones by 13% in the median and were mostly too high, most of all in the magnets Fe and FeSn, at 1.7 and 2.6 times the measured."}, "notes": ["BoltzTraP2 interpolated the bands from 908 irreducible k-points. The sums over the Fermi surface are at 300 K, without spin–orbit coupling. The plasma frequency is Drude's, unscreened. All electrons are taken to have one mean free path λ, which isn't calculated. Correlations that make electrons heavier are left out."], "structure": {"cell": {"a": 9.142, "b": 4.068, "c": 9.31, "beta": 91.63}, "sites": [["Ti", "2a", 0, 0, 0], ["Au", "2d", 0, 0.5, 0.5], ["Au", "4i", 0.1022, 0, 0.2935], ["Au", "4i", 0.2, 0, 0.5998], ["Au", "4i", 0.2977, 0, 0.9061], ["Au", "4i", 0.4095, 0, 0.1944]], "relaxed_in": "r²SCAN", "starting_structure": "a guess, made by putting other elements into another crystal's structure, and relaxing or resizing it with learned potentials"}, "values": {"plasma_frequency_eV": 3.79, "rms_fermi_velocity_1e5_m_per_s": 4.81, "resistivity_times_mean_free_path_1e-16_ohm_m2": 17.9, "lowest_plasma_frequency_eV": 3.33, "highest_plasma_frequency_eV": 4.14, "resistivity_times_mean_free_path_along_best_axis_1e-16_ohm_m2": 16.3, "resistivity_times_mean_free_path_along_worst_axis_1e-16_ohm_m2": 21.6}, "ground_state": {"method": "r²SCAN", "program": "dft", "energy_above_hull_meV_per_atom": 19, "magnetic_order": "none"}, "notes_on_the_results": {"notes": ["The plasma frequency is 4.14 eV at 21° from a, 3.87 along b and 3.33 at 21° from the normal to the ab plane, with a root mean square of 3.79. On their own k-mesh, these sums have 0.41 states per eV and atom at the Fermi level.", "The resistivity times λ is 16.3 × 10⁻¹⁶ Ω m² along b, 16.9 at 16° from a and 21.6 at 16° from the normal to the ab plane, with a harmonic mean of 17.9."]}, "run_times": {"this_property": ["r²SCAN single point with band energies, 5 runs (10 atoms, 288 k-points): from 13 s (bands at 124 k-points) to 31 s (bands at 908 k-points) on 16 vCPUs (AMD EPYC), summing to 1.9 min.", "BoltzTraP2, band interpolation and Boltzmann transport, 3 runs (10 atoms, 6 bands): from 5 s (124 irreducible k-points) to 7 s (908 irreducible k-points) on 4 vCPUs (AMD EPYC), summing to 18 s.", "Together these used 31 vCPU-minutes."]}}